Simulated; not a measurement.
{"property": "how strain changes a point defect's energies", "host": "monoclinic HfO2", "formula": "HfO2", "defect": "Zr on a site of Hf paired with an interstitial Cu", "symbol": "Zr_Hf–Cu_i", "method": "Plane-wave PAW DFT, in a supercell of 144 sites with one k-point away from Γ, Gaussian smearing of 0.01 eV and no symmetry, at 0 K and without vibrations, dispersion or spin–orbit coupling. Each charge starts from its own lowest site, structure and spin, which a search of many sites, rebonded shapes and random moves had found in r²SCAN and HSE06, without strain and with an older build. HSE06 relaxed the atoms to 0.005 eV/Å without strain, and to 0.01 at each strain of the series. DD-r²SCAN and r²SCAN each moved the atoms again, without strain. Each method has its own lattice and elastic constants, and its cutoff's middle is 510 eV in HSE06, 570 eV in DD-r²SCAN and 570 eV in r²SCAN. DD-r²SCAN is a dielectric-dependent global hybrid on r²SCAN, whose 22.0% of exact exchange is the inverse of r²SCAN's optical permittivity. Each relaxed cell was searched for lower electronic states, with an open shell's net spin held. A strained one starts from the unstrained structure and magnetic order, so another form may come lower under strain. Dipoles come from the stress less the perfect supercell's, averaged over the defect's own symmetry. Charged formation energies have Kumagai and Oba's correction, with r²SCAN's static permittivity and its slope in the strain. Their dipoles take the band edge's own slope, in place of the program's estimated offset.", "known_error": "Against measurements, and as a share of their mean size, HSE06 missed the volumes of 12 dopants in Si, Ge, GaAs and diamond by 20% on average, the pressure shifts of 16 levels in Si, Ge, GaAs and InP by 19%, and the traceless dipoles of 6 defects in Si and diamond by 26%, with every clear sign right. Most of those levels' shifts are largely the band's own. No other host was checked, and so no oxide or nitride.", "definitions": "Strain and stress are positive in tension. The conventional cell's a lies along x and its b in the plane of x and y, and tensors are listed as xx, yy, zz, yz, xz and xy. The elastic dipole is minus the formation energy's slope in the strain, with the atoms' chemical potentials fixed. The relaxation volume is that energy's slope in the pressure, where 1 Å³ is 6.24 meV/GPa. It's the crystal's change of volume at a fixed number of sites. An atom's listed neighbours are only its nearest, and may leave out bonds that are over about a tenth longer. A charged defect's values depend on where its electrons go, and have the Fermi level tied to the valence band's top unless they name the conduction band. Where a strain splits either edge, dipoles and slopes take its mean, while the series takes the highest valence state and the lowest conduction one. Under biaxial strain the crystal is a film on the named plane with a free face, and under uniaxial stress a bar along the named direction with free sides, both by linear elasticity. The values hold only for the printed form and its copies under the host's symmetry. Any form on an unlike site or along an unlike bond wasn't strained, though it can lie close in energy and have slopes of the other sign.", "notes": ["By the search it can also take the charge +3, at which it wasn't strained.", "All the methods share a supercell and k-point that needn't have the host's symmetry. Where an unpaired electron has nearly equal orbitals to choose from, that can pick one or turn the dipole."], "host_crystal": {"space_group": "P2_1/c", "a_b_c_Å": {"HSE06": [5.127, 5.174, 5.302], "DD-r²SCAN": [5.102, 5.164, 5.274], "r²SCAN": [5.113, 5.182, 5.295]}, "β_in_HSE06_degrees": 99.6, "volume_per_atom_Å3": {"HSE06": 11.56, "DD-r²SCAN": 11.42, "r²SCAN": 11.53}, "bulk_modulus_GPa": {"HSE06": 209, "DD-r²SCAN": 202, "r²SCAN": 195}, "elastic_constants_in_HSE06_GPa": {"C11": 358, "C12": 180, "C13": 107, "C15": 45, "C22": 421, "C23": 174, "C25": -9, "C33": 305, "C35": 2, "C44": 97, "C46": -11, "C55": 101, "C66": 141}, "band_gap_eV": {"HSE06": 5.72, "DD-r²SCAN": 6.59, "r²SCAN": 4.59}, "gap_under_pressure_meV_per_GPa": {"HSE06": 0.4, "DD-r²SCAN": 7.8, "r²SCAN": 5.4}, "dipole_to_add_per_unit_charge_for_the_conduction_band_in_HSE06_eV": [0.9, 1.7, -2.1, 0.0, -2.7, 0.0]}, "states": [{"charge": 2, "net_spin_μB": 1, "structure_in_HSE06": {"point_group_within_0.04_Å": "1", "in_words": "One Cu lies between the sites, with 4 O at 1.90 to 1.91 Å and 2 Hf at 2.55 Å. One Zr has 7 O at 2.03 to 2.26 Å, and lies on a site of Hf, which in the perfect crystal has 7 neighbours at a mean 2.15 Å. The largest moments, in μB, are 0.64 on Cu.", "nearest_atoms_Å": ["Zr -0.39 0.08 -1.86", "Cu 0.40 -0.10 1.84", "O 0.40 -0.93 3.56", "O 0.40 0.73 0.12", "O -0.10 1.55 2.65", "O 0.89 -1.74 1.03", "O 0.78 1.60 -2.55", "O 1.37 -0.98 -1.58", "O -1.05 -1.36 -3.26", "O -1.92 1.24 -0.85", "O -1.48 -1.44 -0.63", "O -1.54 1.15 -3.49", "Hf -1.51 0.13 3.52", "Hf 2.31 -0.33 0.16"]}, "Bader_charges_and_volumes_in_HSE06": "Cu +1.09 e and 8.7 Å³; Zr +2.75 e and 9.9 Å³; the perfect host's Hf +2.77 e and 9.8 Å³; the perfect host's O -1.39 e and 12.5 Å³", "elastic_dipole_eV": {"HSE06": [6.9, 12.0, 9.6, 0.2, -4.7, -3.1], "DD-r²SCAN": [6.2, 12.7, 8.2, 0.0, -4.7, -3.4], "r²SCAN": [7.1, 12.5, 8.6, 0.0, -4.1, -2.7]}, "relaxation_volume_Å3": {"HSE06": 7.4, "DD-r²SCAN": 6.9, "r²SCAN": 7.6}, "relaxation_volume_with_the_Fermi_level_at_the_conduction_band_Å3": {"HSE06": 7.5, "DD-r²SCAN": 9.4, "r²SCAN": 9.3}, "slopes_of_the_formation_energy": {"meV_per_%_of_biaxial_strain": {"(0 0 1)": {"HSE06": -118, "DD-r²SCAN": -124, "r²SCAN": -128}}, "meV_per_%_of_strain_under_uniaxial_stress": {"[1 0 0]": {"HSE06": -33, "DD-r²SCAN": -29, "r²SCAN": -36}}}}, {"charge": 1, "net_spin_μB": 0, "structure_in_HSE06": {"point_group_within_0.1_Å": "1", "in_words": "One Zr has 6 O at 1.99 to 2.19 Å, 1 O at 2.37 Å and 1 Cu at 2.71 Å, and lies on a site of Hf, which in the perfect crystal has 7 neighbours at a mean 2.15 Å. One Cu lies between the sites, with 3 O at 1.92 to 1.99 Å, 2 Hf at 2.57 to 2.68 Å and 1 Zr at 2.71 Å.", "nearest_atoms_Å": ["Cu 0.27 1.29 0.27", "Zr -0.28 -1.31 -0.25", "O 0.99 2.57 -0.97", "O -1.35 0.40 1.00", "O 0.91 -2.75 -0.94", "O 1.53 -0.20 0.00", "O -1.86 -2.32 0.76", "O 0.47 -1.86 1.66", "O -0.92 0.26 -1.61", "O -1.41 -2.26 -1.86", "Hf -0.79 1.87 2.54", "Hf 2.77 1.40 -0.70"]}, "Bader_charges_and_volumes_in_HSE06": "Zr +2.69 e and 9.8 Å³; Cu +0.63 e and 9.8 Å³", "elastic_dipole_eV": {"HSE06": [5.8, 11.9, 9.1, 1.6, -2.2, -2.2], "DD-r²SCAN": [5.4, 12.5, 7.8, 1.7, -2.5, -2.2], "r²SCAN": [5.9, 13.2, 8.2, 1.9, -1.8, -2.1]}, "relaxation_volume_Å3": {"HSE06": 6.5, "DD-r²SCAN": 6.1, "r²SCAN": 6.6}, "relaxation_volume_with_the_Fermi_level_at_the_conduction_band_Å3": {"HSE06": 6.6, "DD-r²SCAN": 7.3, "r²SCAN": 7.4}, "slopes_of_the_formation_energy": {"meV_per_%_of_biaxial_strain": {"(0 0 1)": {"HSE06": -101, "DD-r²SCAN": -112, "r²SCAN": -118}}, "meV_per_%_of_strain_under_uniaxial_stress": {"[1 0 0]": {"HSE06": -12, "DD-r²SCAN": -11, "r²SCAN": -9}}}}, {"charge": -1, "net_spin_μB": 0, "structure_in_HSE06": {"point_group_within_0.1_Å": "1", "in_words": "One Zr has 7 O at 2.12 to 2.29 Å and 1 Cu at 2.57 Å, and lies on a site of Hf, which in the perfect crystal has 7 neighbours at a mean 2.15 Å. One Cu lies between the sites, with 2 O at 1.94 to 2.02 Å, 1 O at 2.38 Å, 2 Hf at 2.56 to 2.59 Å, 1 Zr at 2.57 Å and 2 Hf at 2.76 to 2.82 Å. The host's other largest moves are O by 0.43 Å.", "nearest_atoms_Å": ["Cu -0.29 1.25 -0.11", "Zr 0.30 -1.24 0.08", "O -1.48 2.80 -0.05", "O -1.17 -0.06 1.15", "O -1.43 -2.42 -0.16", "O -0.37 -0.83 -1.88", "O 0.97 -2.78 1.60", "O 2.11 -0.26 -0.89", "O 1.42 -2.89 -1.03", "O 1.39 -0.25 1.84", "O 1.51 2.46 -1.09", "Hf 0.77 0.84 -2.39", "Hf -2.75 1.23 0.71", "Hf 0.33 3.93 0.17", "Hf 2.44 1.24 0.56"]}, "Bader_charges_and_volumes_in_HSE06": "Zr +2.48 e and 10.3 Å³; Cu -0.02 e and 11.8 Å³", "elastic_dipole_eV": {"HSE06": [17.5, 12.7, 10.6, 2.2, -5.2, -0.1], "DD-r²SCAN": [18.8, 13.0, 13.0, 2.4, -5.5, -0.1], "r²SCAN": [18.6, 12.6, 12.8, 2.0, -4.9, 0.2]}, "relaxation_volume_Å3": {"HSE06": 11.2, "DD-r²SCAN": 13.3, "r²SCAN": 13.4}, "relaxation_volume_with_the_Fermi_level_at_the_conduction_band_Å3": {"HSE06": 11.2, "DD-r²SCAN": 12.1, "r²SCAN": 12.5}, "slopes_of_the_formation_energy": {"meV_per_%_of_biaxial_strain": {"(0 0 1)": {"HSE06": -222, "DD-r²SCAN": -209, "r²SCAN": -205}}, "meV_per_%_of_strain_under_uniaxial_stress": {"[1 0 0]": {"HSE06": -138, "DD-r²SCAN": -154, "r²SCAN": -149}}}}], "levels": [{"transition": "(+2/+1)", "above_the_valence_band_eV": {"HSE06": 2.45, "DD-r²SCAN": 3.06, "r²SCAN": 1.71}, "growth_of_its_distance_from_the_valence_band_meV_per_GPa": {"HSE06": -5, "DD-r²SCAN": -5, "r²SCAN": -6}, "growth_of_its_distance_from_the_conduction_band_meV_per_GPa": {"HSE06": 6, "DD-r²SCAN": 13, "r²SCAN": 12}}, {"transition": "(+1/-1)", "above_the_valence_band_eV": {"HSE06": 4.76, "DD-r²SCAN": 5.32, "r²SCAN": 3.92}, "growth_of_its_distance_from_the_valence_band_meV_per_GPa": {"HSE06": 15, "DD-r²SCAN": 23, "r²SCAN": 21}, "growth_of_its_distance_from_the_conduction_band_meV_per_GPa": {"HSE06": -14, "DD-r²SCAN": -15, "r²SCAN": -16}}], "agreement_of_the_methods": "Each of the defect's volumes and slopes has 3 methods. Of the 16 that aren't close to zero, they agree on every sign, and their range is a median 13% of the largest size. They agree on the order of the charges' volumes.", "series_in_HSE06": {"hydrostatic_pressure": {"volume_change_%": [-1.5, 0.0, 1.5], "pressure_GPa": [3.05, 0.0, -3.16], "band_gap_eV": [5.732, 5.718, 5.723], "charge_+2": {"change_in_formation_energy_meV": [132, 0, -158], "the_same_at_the_conduction_band_meV": [159, 0, -149], "mean_distance_from_Cu_to_its_4_nearest_O_Å": [1.902, 1.905, 1.909], "mean_distance_from_Zr_to_its_7_nearest_O_Å": [2.151, 2.161, 2.172]}, "charge_+1": {"change_in_formation_energy_meV": [117, 0, -135], "the_same_at_the_conduction_band_meV": [131, 0, -130], "mean_distance_from_Zr_to_its_6_nearest_O_Å": [2.118, 2.124, 2.131], "mean_distance_from_Cu_to_its_3_nearest_O_Å": [1.956, 1.958, 1.965]}, "charge_-1": {"change_in_formation_energy_meV": [234, 0, -207], "mean_distance_from_Zr_to_its_7_nearest_O_Å": [2.208, 2.218, 2.228], "mean_distance_from_Cu_to_its_2_nearest_O_Å": [1.978, 1.98, 1.982]}, "(+2/+1)_above_the_valence_band_eV": [2.435, 2.472], "(+1/-1)_above_the_valence_band_eV": [4.819, 4.724]}, "biaxial_strain_on_(0 0 1)": {"strain_%": [-2.0, -1.0, 0.0, 1.0, 2.0], "stress_GPa": [-8.91, -4.41, 0.0, 4.24, 8.28], "volume_change_per_unit_strain": 1.08, "band_gap_eV": [5.882, 5.782, 5.718, 5.67, 5.63], "rise_of_the_valence_top_beyond_its_mean_slope_meV": [-37, -8, 0, -7, -28], "charge_+2": {"change_in_formation_energy_meV": [201, 109, 0, -124, -262], "the_same_at_the_conduction_band_meV": [529, 237, 0, -221, -438], "mean_distance_from_Cu_to_its_4_nearest_O_Å": [1.906, 1.906, 1.905, 1.905, 1.905], "mean_distance_from_Zr_to_its_7_nearest_O_Å": [2.15, 2.156, 2.161, 2.167, 2.174]}, "charge_+1": {"change_in_formation_energy_meV": [160, 91, 0, -110, -232], "the_same_at_the_conduction_band_meV": [324, 155, 0, -158, -320], "mean_distance_from_Zr_to_its_6_nearest_O_Å": [2.114, 2.119, 2.124, 2.129, 2.134], "mean_distance_from_Cu_to_its_3_nearest_O_Å": [1.978, 1.968, 1.958, 1.958, 1.962]}, "charge_-1": {"change_in_formation_energy_meV": [505, 235, 0, -211, -403], "mean_distance_from_Zr_to_its_7_nearest_O_Å": [2.205, 2.211, 2.218, 2.225, 2.233], "mean_distance_from_Cu_to_its_2_nearest_O_Å": [1.999, 1.986, 1.98, 1.978, 1.978]}}, "uniaxial_stress_along_[1 0 0]": {"strain_%": [-1.0, 0.0, 1.0], "stress_GPa": [-2.48, 0.0, 2.59], "volume_change_per_unit_strain": 0.49, "band_gap_eV": [5.737, 5.718, 5.7], "charge_+2": {"change_in_formation_energy_meV": [31, 0, -37], "the_same_at_the_conduction_band_meV": [69, 0, -74], "mean_distance_from_Cu_to_its_4_nearest_O_Å": [1.907, 1.905, 1.903], "mean_distance_from_Zr_to_its_7_nearest_O_Å": [2.159, 2.161, 2.164]}, "charge_+1": {"change_in_formation_energy_meV": [11, 0, -13], "the_same_at_the_conduction_band_meV": [30, 0, -32], "mean_distance_from_Zr_to_its_6_nearest_O_Å": [2.122, 2.124, 2.127], "mean_distance_from_Cu_to_its_3_nearest_O_Å": [1.949, 1.958, 1.969]}, "charge_-1": {"change_in_formation_energy_meV": [140, 0, -136], "mean_distance_from_Zr_to_its_7_nearest_O_Å": [2.216, 2.218, 2.22], "mean_distance_from_Cu_to_its_2_nearest_O_Å": [1.988, 1.98, 1.974]}}}, "run_times": ["HSE06 relaxation and search for lower states of the perfect supercell, in the DFT code (144 atoms): 42 s on one H200.", "HSE06 relaxation and search for lower states, in the DFT code, 3 runs (145 atoms): 41 to 58 s each on one H100.", "HSE06 relaxations and searches for lower states under strain of the perfect supercell, in the DFT code, 2 runs (144 atoms): 76 to 92 s each on one H200.", "HSE06 relaxations and searches for lower states under strain of the perfect supercell, in the DFT code (144 atoms): 138 s on one H100.", "HSE06 relaxations and searches for lower states under strain, in the DFT code, 3 runs (145 atoms): 261 to 334 s each on one H100.", "DD-r²SCAN relaxation and search for lower states of the perfect supercell, in the DFT code (144 atoms): 56 s on one H200.", "DD-r²SCAN relaxation and search for lower states, in the DFT code, 3 runs (145 atoms): 55 to 70 s each on one H100.", "r²SCAN relaxation and search for lower states of the perfect supercell, in the DFT code (144 atoms): 178 s on 16 vCPUs (AMD EPYC).", "r²SCAN relaxation and search for lower states, in the DFT code, 3 runs (145 atoms): 267 to 506 s each on 16 vCPUs (AMD EPYC 9755, Intel Xeon 6975P-C)."]}